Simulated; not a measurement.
{"material": "P4/nmm ZrSiSe(001) on C222₁ Y₃TaO₇(010)", "family": "metals on semiconductors and insulators", "design": {"substrate": "Y3TaO7", "film": "ZrSiSe", "fit": 1}, "method": "One abrupt interface between two stoichiometric slabs in vacuum, at 0 K, with the film strained to the substrate. Indices are on the axes of each space group's standard setting. Each crystal was relaxed beforehand in r²SCAN+rVV10 in VASP. The learned potential PET-MAD ranked its faces and endings, and with D3 chose the arrangement, and but for magnetic metals and some other magnets set the film's thinning and inner displacements and each slab's far face, which DFT holds as they are. r²SCAN+rVV10 in our DFT code (PAW, 480 eV, dipole correction) relaxed up to 6 Å on each side of the interface, and the same atoms of each slab alone, for up to three pairs of endings. The values are those of the pair with the highest work of separation less the cost of its two cuts, which is the potential's less what the bare slabs gain in DFT. Band edges are those of the unstrained bulk crystals in HSE06, plus any spin–orbit shift from r²SCAN in VASP, lined up by the atoms' potentials in each slab's middle, and followed to the interface along any field there.", "check_against_measurements": {"summary": "The barriers were compared with published measurements on 249 pairs, whatever face was measured and with a pair's two barriers related by its measured gap, and were 0.45 eV off for electrons and 0.53 for holes (root mean square), with the largest misses on wide gaps. Their differences between two substrates under one metal beat predicting none, though for electrons only narrowly without the gaps of over 5 eV, but those between two metals on one substrate didn't: they were 0.44 eV off against 0.38, though 70% of those measured at 0.2 eV or more had the right sign. The works were compared with those of 62 pairs, mostly from liquid drops on ceramics or glass and then raised by 28% (the median by which the solid metals' calculated surface energies exceed their liquids' measured surface tensions), and were 0.76 J/m² too high on average, most of all on nitrides, SiC and diamond, and their differences were worse than predicting none (1.04 against 0.54 J/m²). The dipole is unchecked. Where two metals' barriers were calculated to differ by 0.65 eV or more, the measured difference was typically a third of that, so a ranking of metals is the calculation's, and may not hold in real contacts. The 25 electron barriers that were calculated at 0.6 eV or less, with 1.5 eV or more for holes, were 0.5 eV too low on average. About a fifth of the library was added after this comparison: most of its magnets, ordered alloys and semimetals, every crystal of over 24 atoms, and those with Pr, Nd or a noble gas. Eleven electron barriers with those metals, seven of them Cr's, were then 0.77 eV off, or 0.43 without Cr on BN, which was 2.2 eV too low. Three more were stopped unfinished.", "properties": {"electron barrier": {"bar": "missed, with an error in a change of substrate of 0.63 eV, against a bar of 0.40 and 1.31 for predicting no change", "least_change_taken_as_resolved": "0.65 eV"}, "hole barrier": {"bar": "missed, with an error in a change of substrate of 0.80 eV, against a bar of 0.40 and 1.71 for predicting no change", "least_change_taken_as_resolved": "0.8 eV"}}, "failed": {"a barrier's change between two metals on one substrate": "an error of 0.44 eV, against a bar of 0.40 and 0.38 for predicting no change", "work of separation": "an error in a change of 1.04 J/m², against a bar of 0.45 and 0.54 for predicting no change"}}, "known_limit": "Against measurements of liquid metals on crystals with a gap, this method's works of separation did worse than predicting no change. They are those of ideal, clean faces, and can be many times the measured ones, above all on diamond, SiC and nitrides.", "warnings": ["Nothing tests how far the two crystals would react in time, or whether this interface could be grown. Other faces, endings or oxygen contents can give very different values."], "caution": "Some of these results are doubtful; see the notes after them.", "substrate": {"formula": "Y3TaO7", "space_group": "C222_1", "lattice_lengths_A": [7.451, 10.467, 7.424], "face": "(010)", "cells_in_the_ending": 1, "outer_planes_before_relaxing": "O, Y₂ at 1.3 Å, O₅ at 2.5 Å (the cut goes through a plane of O₆, and leaves it partly filled, with O)", "on_the_relaxed_bare_face": "each element's outermost atom lies at a depth of 0.0 Å for O, 1.2 Å for Y and 3.5 Å for Ta", "hse06_gap_eV": 5.07, "r2scan_rvv10_gap_without_spin_orbit_coupling_eV": 4.06, "spin_orbit_coupling_included": true, "bare_ionisation_energy_eV": 7.0, "bare_electron_affinity_eV": 1.94}, "film": {"formula": "ZrSiSe", "space_group": "P4/nmm", "lattice_lengths_A": [3.61, 3.61, 8.538], "face": "(001)", "cells_in_the_ending": 1, "outer_planes_before_relaxing": "Se, Zr at 1.0 Å", "on_the_relaxed_bare_face": "each element's outermost atom lies at a depth of 0.0 Å for Se, 1.1 Å for Zr and 3.2 Å for Si", "note": "The lattice lengths are the unstrained crystal's, and the bare levels the strained film's.", "bare_work_function_eV": 4.96}, "fit": "4 cells of ZrSiSe(001) on 1 of Y₃TaO₇(010), with [010] along [001], in 55.3 Å² and 136 atoms; the film is strained by +3.2% and +2.9% in the plane and −3.2% along its normal", "values": {"electron_barrier_eV": 2.36, "hole_barrier_eV": 2.71, "work_of_separation_J_per_m2": 1.01, "shortest_distance_across_A": 2.04, "interface_dipole_eV": 0.67}, "standard_errors": {}, "definitions": {"electron_barrier_eV": "The substrate's conduction edge less the Fermi level.", "hole_barrier_eV": "The Fermi level less the substrate's valence edge.", "work_of_separation_J_per_m2": "The energy to part the interface into two relaxed slabs, with the film still strained.", "shortest_distance_across_A": "The shortest distance between an atom of the substrate and one of the film.", "interface_dipole_eV": "How far joining raises the film's levels against the substrate's, from where a common vacuum level puts them."}, "search": ["the learned potential PET-MAD, with D3's dispersion, relaxed 32 placings, and has a work of separation of 1.11 J/m² for this one", "Y₃TaO₇ ends, before relaxing and in one cell of its face, in O, Y₂ at 1.3 Å, O₅ at 2.5 Å (the cut goes through a plane of O₆, and leaves it partly filled, with O)", "ZrSiSe ends, before relaxing and in one cell of its face, in Se, Zr at 1.0 Å"], "other_endings": [], "bonding": "shortest distance across 2.04 Å (Zr–O, the film's atom first); contacts within 1.17 times their covalent radii and 0.7 Å of both atoms' shortest: Zr–O 1.8 per nm² at 2.04 Å, Se–Y 7.2 per nm² at 3.13–3.19 Å", "structure": {"cell_A": [[7.424, 0.0, 0.0], [0.0, 7.451, 0.0], [0.0, 0.0, 51.84]], "symbols": "O Y Y O O O O O O Y Y Ta Ta O O O O O O O Y Y Y Y O O O O O O O Y Y Ta Ta O O O O O O O Y Y Y Y O O O O O O O Y Y Ta Ta O O O O O O O Y Y Y Y O O O O O O O Y Y Ta Ta O O O O O O Y Y O Se Zr Si Si Zr Se Se Zr Si Si Zr Se Se Zr Si Si Zr Se Se Zr Si Si Zr Se Se Zr Si Si Zr Se Se Zr Si Si Zr Se Se Zr Si Si Zr Se Se Zr Si Si Zr Se", "substrate_atoms": 88, "positions_from_the_learned_potential_A": [[1.86, 7.44, 6.59], [1.82, 5.82, 7.87], [1.9, 1.61, 7.87], [1.86, 3.72, 8.62], [7.25, 5.87, 8.93], [3.88, 1.57, 8.92], [3.83, 5.86, 8.88], [7.31, 1.58, 8.88], [1.86, 7.45, 9.5], [3.6, 3.93, 10.15], [0.11, 3.52, 10.14], [3.77, 0.02, 10.06], [7.37, 7.42, 10.06], [5.57, 7.45, 10.83], [0.18, 1.53, 11.43], [3.53, 5.93, 11.44], [3.42, 1.3, 11.52], [0.3, 6.17, 11.53], [5.57, 3.73, 11.24], [1.85, 3.73, 11.5], [5.52, 1.73, 12.53], [5.62, 5.72, 12.53], [1.8, 1.94, 12.9], [1.91, 5.51, 12.9], [5.57, 0.0, 13.9], [1.86, 0.0, 14.0], [7.12, 2.35, 14.02], [4.02, 5.1, 14.02], [3.9, 2.2, 14.07], [7.24, 5.25, 14.07], [1.86, 3.73, 14.65], [3.71, 0.19, 15.35], [0.0, 7.26, 15.35], [3.71, 3.73, 15.35], [0.0, 3.72, 15.35], [5.57, 3.73, 16.06], [0.19, 5.25, 16.64], [3.52, 2.2, 16.64], [3.4, 5.1, 16.69], [0.31, 2.35, 16.69], [5.57, 0.0, 16.71], [1.86, 0.0, 16.81], [5.51, 5.46, 17.79], [5.62, 1.99, 17.79], [1.8, 5.72, 18.16], [1.91, 1.73, 18.16], [5.57, 3.73, 19.14], [1.86, 3.73, 19.24], [7.12, 6.08, 19.25], [4.02, 1.37, 19.25], [3.9, 5.93, 19.3], [7.24, 1.52, 19.3], [1.86, 0.0, 19.88], [3.71, 3.92, 20.59], [0.0, 3.53, 20.59], [3.71, 0.01, 20.59], [0.0, 7.44, 20.59], [5.57, 0.0, 21.29], [0.19, 1.52, 21.88], [3.52, 5.93, 21.88], [3.4, 1.37, 21.92], [0.31, 6.08, 21.92], [5.57, 3.73, 21.94], [1.86, 3.73, 22.04], [5.51, 1.78, 23.02], [5.63, 5.67, 23.02], [1.81, 2.0, 23.4], [1.91, 5.45, 23.4], [5.57, 7.45, 24.43], [1.86, 7.45, 24.69], [7.11, 2.48, 24.4], [4.03, 4.98, 24.4], [3.89, 2.21, 24.5], [7.25, 5.25, 24.5], [1.86, 3.73, 25.16], [3.82, 0.22, 25.78], [7.32, 7.22, 25.78], [3.68, 3.76, 25.89], [0.04, 3.7, 25.88], [5.57, 3.72, 26.54], [0.08, 5.32, 27.05], [3.63, 2.13, 27.05], [3.57, 5.34, 26.99], [0.15, 2.12, 26.99], [5.57, 0.0, 27.27], [5.51, 5.43, 28.1], [5.63, 2.02, 28.1], [5.57, 3.72, 29.47], [1.86, 7.45, 45.25], [3.71, 1.86, 44.18], [1.86, 1.86, 42.05], [3.71, 7.45, 42.05], [1.86, 7.45, 39.92], [3.71, 1.86, 38.95], [1.86, 7.45, 36.9], [3.72, 1.86, 35.93], [1.86, 1.87, 33.8], [3.71, 7.45, 33.83], [1.86, 7.45, 31.7], [3.66, 1.75, 30.6], [5.57, 7.45, 45.25], [0.0, 1.86, 44.18], [5.57, 1.86, 42.05], [7.42, 7.45, 42.05], [5.57, 7.45, 39.92], [0.0, 1.86, 38.95], [5.57, 7.45, 36.9], [0.0, 1.86, 35.93], [5.57, 1.87, 33.79], [7.42, 7.45, 33.83], [5.57, 7.45, 31.73], [0.07, 1.75, 30.6], [1.86, 3.72, 45.25], [3.71, 5.59, 44.18], [1.86, 5.58, 42.05], [3.71, 3.72, 42.05], [1.86, 3.72, 39.92], [3.71, 5.58, 38.95], [1.86, 3.72, 36.9], [3.72, 5.58, 35.93], [1.86, 5.58, 33.8], [3.72, 3.72, 33.78], [1.86, 3.72, 31.66], [3.65, 5.7, 30.6], [5.57, 3.72, 45.25], [0.0, 5.59, 44.18], [5.57, 5.58, 42.05], [7.42, 3.72, 42.05], [5.57, 3.72, 39.92], [0.0, 5.58, 38.95], [5.57, 3.72, 36.9], [0.0, 5.58, 35.93], [5.57, 5.58, 33.79], [7.42, 3.72, 33.77], [5.57, 3.72, 31.49], [0.06, 5.7, 30.6]], "relaxed_positions_A": [[1.86, 7.44, 6.59], [1.82, 5.82, 7.87], [1.9, 1.61, 7.87], [1.86, 3.72, 8.62], [7.25, 5.87, 8.93], [3.88, 1.57, 8.92], [3.83, 5.86, 8.88], [7.31, 1.58, 8.88], [1.86, 7.45, 9.5], [3.6, 3.93, 10.15], [0.11, 3.52, 10.14], [3.77, 0.02, 10.06], [7.37, 7.42, 10.06], [5.57, 7.45, 10.83], [0.18, 1.53, 11.43], [3.53, 5.93, 11.44], [3.42, 1.3, 11.52], [0.3, 6.17, 11.53], [5.57, 3.73, 11.24], [1.85, 3.73, 11.5], [5.52, 1.73, 12.53], [5.62, 5.72, 12.53], [1.8, 1.94, 12.9], [1.91, 5.51, 12.9], [5.57, 0.0, 13.9], [1.86, 0.0, 14.0], [7.12, 2.35, 14.02], [4.02, 5.1, 14.02], [3.9, 2.2, 14.07], [7.24, 5.25, 14.07], [1.86, 3.73, 14.65], [3.71, 0.19, 15.35], [0.0, 7.26, 15.35], [3.71, 3.73, 15.35], [0.0, 3.72, 15.35], [5.57, 3.73, 16.06], [0.19, 5.25, 16.64], [3.52, 2.2, 16.64], [3.4, 5.1, 16.69], [0.31, 2.35, 16.69], [5.57, 0.0, 16.71], [1.86, 0.0, 16.81], [5.51, 5.46, 17.79], [5.62, 1.99, 17.79], [1.8, 5.72, 18.16], [1.91, 1.73, 18.16], [5.57, 3.73, 19.14], [1.86, 3.73, 19.24], [7.12, 6.08, 19.25], [4.02, 1.37, 19.25], [3.9, 5.93, 19.3], [7.24, 1.52, 19.3], [1.86, 0.0, 19.88], [3.71, 3.92, 20.59], [0.0, 3.53, 20.59], [3.71, 0.01, 20.59], [0.0, 7.44, 20.59], [5.57, 0.0, 21.29], [0.19, 1.52, 21.88], [3.52, 5.93, 21.88], [3.4, 1.37, 21.92], [0.31, 6.08, 21.92], [5.57, 3.73, 21.94], [1.86, 3.73, 22.04], [5.51, 1.78, 23.01], [5.63, 5.68, 23.01], [1.8, 2.01, 23.41], [1.91, 5.45, 23.41], [5.57, 7.45, 24.41], [1.86, 7.45, 24.67], [7.11, 2.49, 24.39], [4.03, 4.96, 24.38], [3.89, 2.2, 24.49], [7.25, 5.25, 24.49], [1.86, 3.73, 25.17], [3.82, 0.23, 25.77], [7.32, 7.22, 25.77], [3.69, 3.75, 25.88], [0.03, 3.7, 25.88], [5.57, 3.73, 26.53], [0.08, 5.32, 27.04], [3.63, 2.13, 27.04], [3.56, 5.33, 26.98], [0.15, 2.12, 26.98], [5.57, -0.0, 27.25], [5.51, 5.43, 28.1], [5.63, 2.02, 28.1], [5.57, 3.73, 29.44], [1.86, 7.45, 45.25], [3.71, 1.86, 44.18], [1.85, 1.86, 42.05], [3.71, 7.45, 42.05], [1.86, 7.45, 39.92], [3.71, 1.86, 38.95], [1.86, 7.45, 36.9], [3.71, 1.86, 35.93], [1.86, 1.88, 33.79], [3.72, 7.45, 33.81], [1.86, 7.45, 31.69], [3.66, 1.76, 30.6], [5.57, 7.45, 45.25], [-0.0, 1.86, 44.18], [5.57, 1.86, 42.05], [7.42, 7.45, 42.05], [5.57, 7.45, 39.92], [0.0, 1.86, 38.95], [5.57, 7.45, 36.9], [0.0, 1.86, 35.93], [5.57, 1.88, 33.78], [7.42, 7.45, 33.81], [5.57, 7.45, 31.71], [0.06, 1.76, 30.6], [1.86, 3.73, 45.25], [3.71, 5.59, 44.18], [1.85, 5.59, 42.05], [3.71, 3.73, 42.05], [1.86, 3.72, 39.92], [3.71, 5.59, 38.95], [1.86, 3.72, 36.9], [3.71, 5.59, 35.93], [1.86, 5.57, 33.79], [3.72, 3.72, 33.76], [1.86, 3.72, 31.64], [3.66, 5.69, 30.6], [5.57, 3.73, 45.25], [-0.0, 5.59, 44.18], [5.57, 5.59, 42.05], [7.42, 3.73, 42.05], [5.57, 3.72, 39.92], [0.0, 5.59, 38.95], [5.57, 3.72, 36.9], [0.0, 5.59, 35.93], [5.57, 5.57, 33.78], [7.42, 3.72, 33.76], [5.57, 3.72, 31.49], [0.05, 5.69, 30.6]], "largest_force_eV_per_A": 0.01}, "notes_on_the_results": {"warnings": ["Y₃TaO₇'s bare levels, and so the dipole, are those of its partly filled plane, and may be far from a real surface's. So may the line-up, where the crystals hardly bond.", "ZrSiSe has few states at its Fermi level, which its faces, strain or doping can therefore move, and it's calculated without spin–orbit coupling."]}, "run_times": ["structure search with the learned potential PET-MAD and D3 (136 atoms): 293 s on 16 vCPUs (AMD EPYC).", "r²SCAN+rVV10 potentials and edges of a bulk crystal in our DFT code (22 atoms): 15 s on 16 vCPUs (AMD EPYC).", "HSE06 band edges of a bulk crystal in our DFT code (22 atoms): 13 s on 60 vCPUs (AMD EPYC).", "r²SCAN+rVV10 relaxation of a slab in our DFT code, 3 runs (48 to 136 atoms): 40 to 440 s each on 16 vCPUs (Intel Xeon).", "r²SCAN+rVV10 single point of a slab in our DFT code, 2 runs (88 to 136 atoms): 231 to 777 s each on 60 vCPUs (Intel Xeon).", "r²SCAN+rVV10 single point of a slab in our DFT code (48 atoms): 198 s on 16 vCPUs (Intel Xeon)."]}